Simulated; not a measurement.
{"material": "Pnma GdScO₃(100) on P-43m Cu₃NbS₄(110)", "family": "junctions of semiconductors and insulators", "design": {"substrate": "Cu3NbS4", "film": "GdScO3", "fit": 1}, "method": "One abrupt interface between two stoichiometric slabs in vacuum, at 0 K, with the film strained to the substrate. Indices are on the axes of each space group's standard setting. Each crystal was relaxed beforehand in r²SCAN+rVV10 in VASP. The learned potential PET-MAD ranked its faces and endings, and with D3 chose the arrangement, and but for magnetic metals and some other magnets set the film's thinning and inner displacements and each slab's far face, which DFT holds as they are. r²SCAN+rVV10 in our DFT code (PAW, 480 eV, dipole correction) relaxed up to 6 Å on each side of the interface, and the same atoms of each slab alone, for up to three pairs of endings. The values are those of the pair with the highest work of separation less the cost of its two cuts, which is the potential's less what the bare slabs gain in DFT. Band edges are those of the unstrained bulk crystals in HSE06, plus any spin–orbit shift from r²SCAN in VASP, lined up by the atoms' potentials in each slab's middle, and followed to the interface along any field there.", "check_against_measurements": {"summary": "The valence offsets were compared with published measurements on 103 pairs, whatever face was measured, and the conduction offsets on 40, many of them derived from measured gaps. They were 0.91 and 0.93 eV off (root mean square). Half of the valence offsets were within 0.38 eV, but 19 missed by over 1 eV, and the worst by 3.9 eV. Sorted afterwards, those with a face that is said to be made neutral by a partly filled plane, or with a warning of a field, did no better than predicting no change, and those with a gap of over 6 eV were about 1.2 eV off. The work and the dipole are unchecked. About a fifth of the library was added after this comparison: most of its magnets, ordered alloys and semimetals, every crystal of over 24 atoms, and those with Pr, Nd or a noble gas.", "properties": {"valence offset": {"bar": "missed, with a mean error in a change of 0.92 eV, against a bar of 0.35 and 1.76 for predicting no change", "least_change_taken_as_resolved": "0.95 eV"}, "conduction offset": {"bar": "missed, with a mean error in a change of 0.70 eV, against a bar of 0.35 and 1.42 for predicting no change", "least_change_taken_as_resolved": "0.95 eV"}}}, "known_limit": "Where our DFT code holds a lanthanide's 4f shell in the core, it uses pslibrary's PAW files with an added f projector. That projector was set by agreement with VASP, so a repeat in VASP isn't wholly independent.", "warnings": ["The 4f electrons of Gd are held in the core, as for a trivalent atom, by pslibrary's PAW files with an added f projector that was set by agreement with VASP.", "Nothing tests how far the two crystals would react in time, or whether this interface could be grown. Other faces, endings or oxygen contents can give very different values."], "caution": "Some of these results are doubtful; see the notes after them.", "substrate": {"formula": "Cu3NbS4", "space_group": "P-43m", "lattice_lengths_A": [5.448, 5.448, 5.448], "face": "(110)", "cells_in_the_ending": 1, "outer_planes_before_relaxing": "CuS, CuNbS₂ at 1.9 Å (the cut goes through a plane of Cu₂S₂, and leaves it partly filled, with CuS)", "on_the_relaxed_bare_face": "each element's outermost atom lies at a depth of 0.0 Å for S, 1.7 Å for Nb and 1.9 Å for Cu", "hse06_gap_eV": 2.58, "r2scan_rvv10_gap_without_spin_orbit_coupling_eV": 1.81, "spin_orbit_coupling_included": true, "bare_ionisation_energy_eV": 7.5, "bare_electron_affinity_eV": 4.92}, "film": {"formula": "GdScO3", "space_group": "Pnma", "lattice_lengths_A": [5.74, 7.91, 5.451], "face": "(100)", "cells_in_the_ending": 1, "outer_planes_before_relaxing": "O₂, GdO at 0.8 Å, Sc₂O at 1.2 Å, Gd at 1.5 Å", "on_the_relaxed_bare_face": "each element's outermost atom lies at a depth of 0.0 Å for O, 0.7 Å for Gd and 0.9 Å for Sc", "note": "The lattice lengths are the unstrained crystal's, and the bare levels the strained film's.", "hse06_gap_eV": 6.28, "r2scan_rvv10_gap_without_spin_orbit_coupling_eV": 5.03, "spin_orbit_coupling_included": true, "bare_ionisation_energy_eV": 7.12, "bare_electron_affinity_eV": 0.84}, "fit": "1 cell of GdScO₃(100) on 1 of Cu₃NbS₄(110), with [001] along [001], in 42.0 Å² and 110 atoms; the film is strained by −0.1% and −2.6% in the plane and +0.9% along its normal", "values": {"valence_offset_eV": -1.39, "conduction_offset_eV": 2.31, "work_of_separation_J_per_m2": 0.94, "shortest_distance_across_A": 1.88, "interface_dipole_eV": -1.77, "alignment": "straddling (type I), with the lower conduction edge in Cu₃NbS₄ and the higher valence edge in Cu₃NbS₄"}, "standard_errors": {}, "definitions": {"valence_offset_eV": "The film's valence edge less the substrate's.", "conduction_offset_eV": "The film's conduction edge less the substrate's.", "work_of_separation_J_per_m2": "The energy to part the interface into two relaxed slabs, with the film still strained.", "shortest_distance_across_A": "The shortest distance between an atom of the substrate and one of the film.", "interface_dipole_eV": "How far joining raises the film's levels against the substrate's, from where a common vacuum level puts them."}, "search": ["the learned potential PET-MAD, with D3's dispersion, relaxed 32 placings, and has a work of separation of 1.02 J/m² for this one", "Cu₃NbS₄ ends, before relaxing and in one cell of its face, in CuS, CuNbS₂ at 1.9 Å (the cut goes through a plane of Cu₂S₂, and leaves it partly filled, with CuS)", "GdScO₃ ends, before relaxing and in one cell of its face, in O₂, GdO at 0.8 Å, Sc₂O at 1.2 Å, Gd at 1.5 Å", "the potential has no spin, and was given Y in place of Gd"], "other_endings": [], "bonding": "shortest distance across 1.88 Å (O–Cu, the film's atom first); contacts within 1.17 times their covalent radii and 0.7 Å of both atoms' shortest: O–Cu 2.4 per nm² at 1.88 Å, Sc–S 2.4 per nm² at 2.70 Å, Gd–S 2.4 per nm² at 2.82 Å", "structure": {"cell_A": [[5.448, 0.0, 0.0], [0.0, 7.704, 0.0], [0.0, 0.0, 53.76]], "symbols": "Cu S Cu Nb S S S Cu Cu S Cu Nb S S S Cu Cu S Cu Nb S S S Cu Cu S Cu Nb S S S Cu Cu S Cu Nb S S S Cu O O Gd O Sc Sc O Gd O O O O Gd O Sc Sc O Gd O O O O Gd O Sc Sc O Gd O O O O Gd O Sc Sc O Gd O O O O Gd O Sc Sc O Gd O O O O Gd O Sc Sc O Gd O O O O Gd O Sc Sc O Gd O O", "substrate_atoms": 40, "positions_from_the_learned_potential_A": [[2.97, 5.98, 7.71], [4.18, 4.19, 7.27], [0.01, 3.94, 9.19], [2.74, 3.85, 9.09], [1.4, 5.81, 9.26], [1.36, 2.04, 9.16], [4.03, 3.81, 11.01], [2.67, 1.93, 11.06], [2.77, 5.74, 11.12], [4.06, 0.0, 11.13], [0.0, 0.0, 13.01], [2.72, 0.0, 13.01], [1.39, 1.89, 13.01], [1.39, 5.82, 13.01], [4.06, 0.0, 14.9], [2.72, 5.78, 14.94], [2.72, 1.93, 14.94], [4.06, 3.85, 14.97], [0.0, 3.85, 16.86], [2.72, 3.85, 16.86], [1.39, 5.74, 16.86], [1.39, 1.96, 16.86], [4.06, 3.85, 18.75], [2.72, 1.93, 18.79], [2.72, 5.78, 18.79], [4.06, 0.0, 18.83], [0.0, 0.0, 20.71], [2.72, 0.0, 20.71], [1.39, 1.89, 20.71], [1.39, 5.82, 20.71], [4.06, 0.01, 22.6], [2.69, 5.78, 22.66], [2.74, 1.97, 22.61], [3.98, 3.88, 22.71], [0.02, 3.78, 24.42], [2.72, 3.82, 24.68], [1.34, 5.72, 24.49], [1.41, 1.93, 24.46], [4.29, 3.22, 26.28], [1.47, 7.52, 25.7], [5.43, 0.78, 46.49], [5.43, 4.34, 46.49], [0.63, 6.41, 45.82], [2.84, 2.56, 46.1], [3.62, 4.37, 45.63], [3.62, 0.75, 45.63], [3.95, 6.41, 45.46], [0.8, 2.56, 45.46], [1.85, 0.12, 44.53], [1.85, 5.0, 44.53], [4.46, 1.12, 43.86], [4.46, 4.01, 43.86], [3.31, 6.41, 43.2], [1.46, 2.56, 43.19], [0.75, 4.46, 42.83], [0.75, 0.66, 42.83], [0.03, 6.41, 42.56], [3.55, 2.56, 42.41], [2.39, 0.12, 41.67], [2.39, 5.0, 41.67], [5.13, 1.16, 41.08], [5.13, 3.96, 41.08], [0.83, 6.41, 40.32], [2.75, 2.56, 40.25], [3.45, 4.49, 39.94], [3.45, 0.64, 39.94], [4.16, 6.41, 39.63], [0.63, 2.56, 39.56], [1.78, 0.11, 38.81], [1.78, 5.02, 38.81], [4.5, 1.16, 38.18], [4.5, 3.96, 38.18], [3.35, 6.41, 37.43], [1.43, 2.56, 37.36], [0.73, 4.49, 37.04], [0.73, 0.63, 37.05], [0.02, 6.41, 36.74], [3.55, 2.56, 36.66], [2.4, 0.11, 35.91], [2.4, 5.01, 35.91], [5.13, 1.16, 35.28], [5.13, 3.96, 35.28], [0.83, 6.41, 34.53], [2.75, 2.56, 34.46], [3.45, 4.49, 34.15], [3.45, 0.64, 34.15], [4.16, 6.41, 33.84], [0.63, 2.56, 33.77], [1.78, 0.11, 33.02], [1.78, 5.02, 33.02], [4.5, 1.14, 32.4], [4.52, 3.99, 32.42], [3.36, 6.4, 31.67], [1.43, 2.55, 31.59], [0.73, 4.49, 31.27], [0.71, 0.62, 31.25], [0.01, 6.41, 30.91], [3.57, 2.6, 30.91], [2.42, 0.09, 30.18], [2.47, 4.95, 30.24], [5.09, 1.15, 29.52], [5.1, 3.99, 29.54], [0.7, 6.36, 28.68], [2.83, 2.54, 28.8], [3.35, 4.57, 28.41], [3.35, 0.55, 28.48], [4.1, 6.43, 28.03], [0.79, 2.61, 28.17], [1.53, 0.42, 27.49], [1.56, 4.67, 27.55]], "relaxed_positions_A": [[2.97, 5.98, 7.71], [4.18, 4.19, 7.27], [0.01, 3.94, 9.19], [2.74, 3.85, 9.09], [1.4, 5.81, 9.26], [1.36, 2.04, 9.16], [4.03, 3.81, 11.01], [2.67, 1.93, 11.06], [2.77, 5.74, 11.12], [4.06, 0.0, 11.13], [0.0, 0.0, 13.01], [2.72, 0.0, 13.01], [1.39, 1.89, 13.01], [1.39, 5.82, 13.01], [4.06, 0.0, 14.9], [2.72, 5.78, 14.94], [2.72, 1.93, 14.94], [4.06, 3.85, 14.97], [0.0, 3.85, 16.86], [2.72, 3.85, 16.86], [1.39, 5.74, 16.86], [1.39, 1.96, 16.86], [4.06, 3.85, 18.75], [2.72, 1.93, 18.79], [2.72, 5.78, 18.79], [4.06, 0.0, 18.83], [0.0, 0.0, 20.71], [2.72, 0.0, 20.71], [1.39, 1.89, 20.71], [1.39, 5.82, 20.71], [4.06, 0.01, 22.6], [2.68, 5.77, 22.66], [2.74, 1.99, 22.62], [3.98, 3.89, 22.7], [0.03, 3.81, 24.39], [2.71, 3.84, 24.69], [1.33, 5.75, 24.48], [1.41, 1.94, 24.45], [4.3, 3.22, 26.25], [1.45, 7.58, 25.67], [5.45, 0.74, 46.55], [5.45, 4.3, 46.55], [0.65, 6.37, 45.88], [2.86, 2.52, 46.16], [3.64, 4.33, 45.68], [3.64, 0.72, 45.68], [3.97, 6.38, 45.52], [0.82, 2.52, 45.52], [1.87, 0.09, 44.59], [1.87, 4.96, 44.59], [4.48, 1.08, 43.92], [4.48, 3.97, 43.92], [3.33, 6.37, 43.26], [1.48, 2.52, 43.25], [0.77, 4.43, 42.88], [0.77, 0.62, 42.89], [0.05, 6.38, 42.62], [3.57, 2.52, 42.47], [2.41, 0.09, 41.73], [2.41, 4.96, 41.73], [5.15, 1.13, 41.13], [5.15, 3.92, 41.14], [0.85, 6.37, 40.38], [2.77, 2.52, 40.31], [3.47, 4.45, 40.0], [3.47, 0.6, 40.0], [4.18, 6.37, 39.69], [0.65, 2.52, 39.62], [1.8, 0.07, 38.87], [1.8, 4.98, 38.87], [4.52, 1.13, 38.24], [4.52, 3.92, 38.24], [3.37, 6.37, 37.49], [1.45, 2.52, 37.41], [0.75, 4.45, 37.1], [0.75, 0.6, 37.1], [0.04, 6.37, 36.8], [3.57, 2.52, 36.72], [2.42, 0.07, 35.97], [2.43, 4.97, 35.97], [5.15, 1.13, 35.34], [5.15, 3.92, 35.34], [0.85, 6.37, 34.59], [2.77, 2.52, 34.52], [3.47, 4.45, 34.21], [3.47, 0.6, 34.21], [4.18, 6.37, 33.9], [0.65, 2.52, 33.83], [1.8, 0.07, 33.08], [1.8, 4.98, 33.07], [4.52, 1.08, 32.45], [4.53, 3.98, 32.46], [3.38, 6.36, 31.72], [1.42, 2.51, 31.59], [0.75, 4.46, 31.31], [0.73, 0.58, 31.3], [0.06, 6.37, 30.97], [3.59, 2.55, 30.94], [2.43, 0.08, 30.19], [2.47, 4.9, 30.24], [5.11, 1.08, 29.54], [5.13, 3.98, 29.56], [0.75, 6.32, 28.73], [2.89, 2.5, 28.77], [3.39, 4.53, 28.42], [3.38, 0.5, 28.5], [4.12, 6.39, 28.06], [0.81, 2.56, 28.16], [1.57, 0.38, 27.47], [1.61, 4.62, 27.52]], "largest_force_eV_per_A": 0.02}, "notes_on_the_results": {"warnings": ["Cu₃NbS₄'s bare levels, and so the dipole, are those of its partly filled plane, and may be far from a real surface's. So may the line-up, where the crystals hardly bond.", "The joined cell has rearranged, moving an atom of Cu in Cu₃NbS₄ by 2.4 Å, and another search could end elsewhere.", "Alone, the slab of Cu₃NbS₄ has rearranged, moving an atom of Cu by 4.0 Å. Its bare levels are that slab's, and the work is measured against it."]}, "run_times": ["structure search with the learned potential PET-MAD and D3 (110 atoms): 231 s on 16 vCPUs (Intel Xeon).", "r²SCAN+rVV10 potentials and edges of a bulk crystal in our DFT code (8 atoms): 8 s on 16 vCPUs (Intel Xeon).", "HSE06 band edges of a bulk crystal in our DFT code (8 atoms): 28 s on 16 vCPUs (AMD EPYC).", "r²SCAN+rVV10 potentials and edges of a bulk crystal in our DFT code (20 atoms): 10 s on 16 vCPUs (AMD EPYC).", "HSE06 band edges of a bulk crystal in our DFT code (20 atoms): 62 s on 60 vCPUs (AMD EPYC).", "r²SCAN+rVV10 relaxation of a slab in our DFT code, 2 runs (70 to 110 atoms): 240 to 2,321 s each on 16 vCPUs (Intel Xeon).", "r²SCAN+rVV10 single point of a slab in our DFT code, 2 runs (70 to 110 atoms): 208 to 756 s each on 16 vCPUs (Intel Xeon).", "r²SCAN+rVV10 relaxation of a slab in our DFT code (40 atoms): 48 s on 16 vCPUs (Intel Xeon).", "r²SCAN+rVV10 single point of a slab in our DFT code (40 atoms): 79 s on 16 vCPUs (Intel Xeon)."]}